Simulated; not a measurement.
{"formula": "Eu2Cl5", "space_group": "C2/c", "property": "Bader charges", "method": {"name": "r²SCAN+rVV10, with Bader's analysis of the density", "program": "our DFT code", "known_error": "In our tests on over 100 crystals, our DFT code's and VASP's mean charges of an element differed by 0.01 e in the median, and by about 0.3 e at most, in perchlorates, where our DFT code's match a calculation with all the electrons."}, "notes": ["A Bader charge is not an oxidation state: in a salt it's usually smaller, and in an alloy it also counts how the atoms share the space.", "Our own script averages the atoms' charges, and gives any maximum of the density on a bond between two like atoms of a non-metal or metalloid to those atoms.", "Electrons between the atoms, as in an electride, count as an atom's unless the density has a maximum there.", "The remaining notes are on the crystal's structure and ground state.", "r²SCAN can make the volume of a compound of divalent Eu 5% too small."], "caution": "The crystal's structure or ground state is in some doubt; see the notes after the results.", "structure": {"cell": {"a": 15.248, "b": 6.39, "c": 7.245, "beta": 98.02}, "sites": [["Eu", "8f", 0.1135, 0.2242, 0.0855], ["Cl", "4e", 0, 0.9251, 0.25], ["Cl", "8f", 0.0861, 0.3761, 0.4319], ["Cl", "8f", 0.2183, 0.0795, 0.8196]], "relaxed_in": "r²SCAN+rVV10", "starting_structure": "a guess, made by putting other elements into another crystal's structure, and relaxing or resizing it with learned potentials"}, "values": {"mean_charges_e": {"Eu": 1.88, "Cl": -0.75}, "mean_basin_volumes_Å3": {"Eu": 17.8, "Cl": 27.8}}, "ground_state": {"method": "r²SCAN+rVV10", "program": "our DFT code", "energy_above_hull_meV_per_atom": 0, "magnetic_order": "ferromagnetic", "kind_of_order_is_decided_in_this_method": false}, "notes_on_the_results": {"notes": ["The remaining notes are on the crystal's structure and ground state.", "The magnetic order is undecided, since the lowest states are too close to rank with confidence.", "r²SCAN puts europium's filled 4f states too high, which often closes a gap, and then makes its magnetic order unreliable. In that functional the crystal's electrons nearly fill whole bands, so the real one may well be a semiconductor.", "r²SCAN+rVV10 can choose the wrong magnetic order in a metal."]}, "run_times": {"this_property": ["Our DFT code, r²SCAN+rVV10 single point with Bader charges (14 atoms, 288 k-points, spin-polarised): 3.0 min on 16 vCPUs (Intel Xeon)."]}}